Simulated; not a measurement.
{"series": "Adsorption of substituted benzenes on TiN(111), with a full layer of O in the places of the next N", "what_changes": "the substituent", "about": "These values are gathered from the members' own records, and the series may have further members that aren't given here. A pair of members is compared in the methods that have both. The methods disagree on it if two put it in opposite orders, each by more than any stated margin, and it's otherwise too close to tell if one is within that margin. Signs are counted likewise. A percentage is null where the mean size is within the margin. Agreement between methods doesn't show that they're right.", "quantities": [{"quantity": "adsorption energy, in eV", "methods_and_checks": ["Plane-wave PAW DFT, with one adsorbate in a periodic slab's cell. A learned potential proposed the poses, r²SCAN+rVV10 relaxed the best, and the other functionals took its lowest structure, which they relaxed again on metals and left as it was elsewhere, so another form may be lower in them. Each value is for the lowest structure found in which the adsorbate stays whole, counted from the clean slab and the free adsorbate, and is negative for binding. A member that reacted in every start, or in effect in its lowest structure, is missing. Reactions weren't searched for and no barrier was calculated, so a member with no remark on a lower product may be only metastable too. Members can also differ in their cell, as each one's coverage shows, and unlike surfaces in their slab's thickness and in how fully they're ended."], "members": [{"member": "C6H6", "note": "1.1 per nm²; no bond to the surface; its class is unchecked against measurements", "r²SCAN+rVV10": -0.53, "rev-vdW-DF2": -0.44, "vdW-DF2": -0.45}, {"member": "aniline", "note": "1.1 per nm²; C bonded to the surface's Ti at 2.45 Å, hydrogen-bonded, with 3 Ti–N bonds of the slab opened; its class is unchecked against measurements", "r²SCAN+rVV10": -0.92, "rev-vdW-DF2": -0.77, "vdW-DF2": -1.12}, {"member": "PhSH", "note": "1.1 per nm²; no bond to the surface; its class is unchecked against measurements; its own record has a doubt", "r²SCAN+rVV10": -0.68, "rev-vdW-DF2": -0.59, "vdW-DF2": -1.0}, {"member": "benzaldehyde", "note": "1.1 per nm²; O bonded to the surface's Ti at 1.91 Å, with 3 Ti–N bonds of the slab opened; its class is unchecked against measurements", "r²SCAN+rVV10": -1.06, "rev-vdW-DF2": -0.9, "vdW-DF2": -1.54}], "agreement": {"margin": 0.05, "all methods": {"on_each_member's_sign": {"agree": 4, "disagree": 0}, "on_each_pair's_order": {"agree": 6, "disagree": 0}}, "rev-vdW-DF2 against r²SCAN+rVV10": {"on_each_member's_sign": {"agree": 4, "disagree": 0}, "on_each_pair's_order": {"agree": 6, "disagree": 0}, "mean_difference": 0.123, "mean_absolute_difference_as_percent_of_the_mean_size": 15.4, "mean_absolute_difference_in_changes_between_members_as_percent_of_their_mean_size": 14.8}, "vdW-DF2 against r²SCAN+rVV10": {"on_each_member's_sign": {"agree": 4, "disagree": 0}, "on_each_pair's_order": {"agree": 6, "disagree": 0}, "mean_difference": -0.23, "mean_absolute_difference_as_percent_of_the_mean_size": 33.9, "mean_absolute_difference_in_changes_between_members_as_percent_of_their_mean_size": 98.4}}}]}